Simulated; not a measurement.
{"material": "R-3m NiBr₂(0001) on Fm-3m Mg₂Si(110)", "family": "junctions of semiconductors and insulators", "design": {"substrate": "Mg2Si", "film": "NiBr2", "fit": 1}, "method": "One abrupt interface between two stoichiometric slabs in vacuum, at 0 K, with the film strained to the substrate. Indices are on the axes of each space group's standard setting. Each crystal was relaxed beforehand in r²SCAN+rVV10 in VASP. The learned potential PET-MAD ranked its faces and endings, and with D3 chose the arrangement, and but for magnetic metals and some other magnets set the film's thinning and inner displacements and each slab's far face, which DFT holds as they are. r²SCAN+rVV10 in our DFT code (PAW, 480 eV, dipole correction) relaxed up to 6 Å on each side of the interface, and the same atoms of each slab alone, for up to three pairs of endings. The values are those of the pair with the highest work of separation less the cost of its two cuts, which is the potential's less what the bare slabs gain in DFT. Band edges are those of the unstrained bulk crystals in HSE06, plus any spin–orbit shift from r²SCAN in VASP, lined up by the atoms' potentials in each slab's middle, and followed to the interface along any field there.", "check_against_measurements": {"summary": "The valence offsets were compared with published measurements on 103 pairs, whatever face was measured, and the conduction offsets on 40, many of them derived from measured gaps. They were 0.91 and 0.93 eV off (root mean square). Half of the valence offsets were within 0.38 eV, but 19 missed by over 1 eV, and the worst by 3.9 eV. Sorted afterwards, those with a face that is said to be made neutral by a partly filled plane, or with a warning of a field, did no better than predicting no change, and those with a gap of over 6 eV were about 1.2 eV off. The work and the dipole are unchecked. About a fifth of the library was added after this comparison: most of its magnets, ordered alloys and semimetals, every crystal of over 24 atoms, and those with Pr, Nd or a noble gas.", "properties": {"valence offset": {"bar": "missed, with a mean error in a change of 0.92 eV, against a bar of 0.35 and 1.76 for predicting no change", "least_change_taken_as_resolved": "0.95 eV"}, "conduction offset": {"bar": "missed, with a mean error in a change of 0.70 eV, against a bar of 0.35 and 1.42 for predicting no change", "least_change_taken_as_resolved": "0.95 eV"}}}, "known_limit": "Our DFT code often warns that a k-mesh, which is shifted off Γ, lacks the crystal's symmetry. For 107 bulk crystals with that warning, the HSE06 gaps were within 0.1 eV of VASP's. Its effect on the slabs is untested.", "warnings": ["HSE06 can miss a magnet's gap by over 1 eV. It makes those of iron(III)'s and chromium(III)'s oxides too wide, and those of manganese(II)'s compounds too narrow.", "Nothing tests how far the two crystals would react in time, or whether this interface could be grown. Other faces, endings or oxygen contents can give very different values."], "substrate": {"formula": "Mg2Si", "space_group": "Fm-3m", "lattice_lengths_A": [6.322, 6.322, 6.322], "face": "(110)", "cells_in_the_ending": 1, "outer_planes_before_relaxing": "Mg₂Si, Mg₂Si at 2.2 Å", "on_the_relaxed_bare_face": "each element's outermost atom lies at a depth of 0.0 Å for Si and 0.1 Å for Mg", "hse06_gap_eV": 0.54, "r2scan_rvv10_gap_without_spin_orbit_coupling_eV": 0.4, "spin_orbit_coupling_included": false, "bare_ionisation_energy_eV": 4.21, "bare_electron_affinity_eV": 3.67}, "film": {"formula": "NiBr2", "space_group": "R-3m", "lattice_lengths_A": [3.643, 3.643, 18.213], "face": "(0001)", "cells_in_the_ending": 1, "outer_planes_before_relaxing": "Br, Ni at 1.4 Å, Br at 2.8 Å", "on_the_relaxed_bare_face": "each element's outermost atom lies at a depth of 0.0 Å for Br and 1.4 Å for Ni", "note": "The lattice lengths are the unstrained crystal's, and the bare levels the strained film's.", "hse06_gap_eV": 3.28, "r2scan_rvv10_gap_without_spin_orbit_coupling_eV": 1.82, "spin_orbit_coupling_included": true, "bare_ionisation_energy_eV": 7.13, "bare_electron_affinity_eV": 3.85}, "fit": "10 cells of NiBr₂(0001) on 4 of Mg₂Si(110), with [1-100] along [001], in 113.0 Å² and 210 atoms; the film is strained by +0.2% and −1.8% in the plane and +0.9% along its normal", "values": {"valence_offset_eV": -2.16, "conduction_offset_eV": 0.58, "work_of_separation_J_per_m2": 0.29, "shortest_distance_across_A": 3.23, "interface_dipole_eV": 0.76, "alignment": "straddling (type I), with the lower conduction edge in Mg₂Si and the higher valence edge in Mg₂Si"}, "standard_errors": {}, "definitions": {"valence_offset_eV": "The film's valence edge less the substrate's.", "conduction_offset_eV": "The film's conduction edge less the substrate's.", "work_of_separation_J_per_m2": "The energy to part the interface into two relaxed slabs, with the film still strained.", "shortest_distance_across_A": "The shortest distance between an atom of the substrate and one of the film.", "interface_dipole_eV": "How far joining raises the film's levels against the substrate's, from where a common vacuum level puts them."}, "search": ["the learned potential PET-MAD, with D3's dispersion, relaxed 32 placings, and has a work of separation of 0.27 J/m² for this one", "Mg₂Si ends, before relaxing and in one cell of its face, in Mg₂Si, Mg₂Si at 2.2 Å", "NiBr₂ ends, before relaxing and in one cell of its face, in Br, Ni at 1.4 Å, Br at 2.8 Å", "the potential has no spin, and was given Mg in place of Ni", "in the search, magnetic NiBr₂ kept its bulk's structure throughout"], "other_endings": [], "bonding": "shortest distance across 3.23 Å (Br–Mg, the film's atom first); contacts within 1.17 times their covalent radii and 0.7 Å of both atoms' shortest: none", "magnetism": ["bulk NiBr₂ is antiferromagnetic, with 1.5 µB on Ni, which came lowest from 4 collinear starts in VASP's r²SCAN before it was relaxed, by 5 meV for each magnetic atom; longer and non-collinear orders weren't tried, and the real crystal's may differ", "in our DFT code's spheres, which differ from VASP's, its magnetic atoms nearest the interface have 1.5 µB on Ni, against 1.5 µB on Ni at the bare face; inside the slab they have 1.5 µB on Ni", "NiBr₂'s cells are counted as magnetic ones, and its slab's moments needn't cancel", "NiBr₂'s spin–orbit shifts are for one arbitrary direction of its spins", "with spins started as in the bulk, the joined cell has 19.6 µB, and its parts 20.0"], "moments_of_the_structures_atoms_bohr_magnetons": [0.0, 0.0, 0.0, 0.0, 0.0, 0.0, 0.0, 0.0, 0.0, 0.0, 0.0, 0.0, 0.0, 0.0, 0.0, 0.0, 0.0, 0.0, 0.0, 0.0, 0.0, 0.0, 0.0, 0.01, 0.0, 0.01, 0.01, -0.0, -0.0, 0.04, 0.0, 0.0, 0.0, 0.0, 0.0, 0.0, 0.0, 0.0, 0.0, 0.0, 0.0, 0.0, 0.0, 0.0, 0.0, 0.0, 0.0, 0.0, 0.0, 0.0, 0.0, 0.0, 0.0, 0.01, 0.0, 0.01, 0.01, -0.0, -0.0, 0.04, 0.0, 0.0, 0.0, 0.0, 0.0, 0.0, 0.0, 0.0, 0.0, 0.0, 0.0, 0.0, 0.0, 0.0, 0.0, 0.0, 0.0, 0.0, 0.0, 0.0, 0.0, 0.0, 0.0, 0.01, 0.01, 0.01, 0.01, -0.0, -0.0, 0.04, 0.0, 0.0, 0.0, 0.0, 0.0, 0.0, 0.0, 0.0, 0.0, 0.0, 0.0, 0.0, 0.0, 0.0, 0.0, 0.0, 0.0, 0.0, 0.0, 0.0, 0.0, 0.0, 0.0, 0.01, 0.01, 0.01, 0.01, -0.0, -0.0, 0.04, 0.17, 1.53, 0.17, -0.17, -1.53, -0.17, 0.16, 1.49, 0.15, 0.17, 1.53, 0.17, -0.17, -1.53, -0.17, 0.17, 1.49, 0.16, 0.17, 1.53, 0.17, -0.17, -1.53, -0.17, 0.16, 1.49, 0.15, 0.17, 1.53, 0.17, -0.17, -1.53, -0.17, 0.17, 1.48, 0.16, 0.17, 1.53, 0.17, -0.17, -1.53, -0.17, 0.16, 1.49, 0.14, 0.17, 1.53, 0.17, -0.17, -1.53, -0.17, 0.17, 1.49, 0.15, 0.17, 1.53, 0.17, -0.17, -1.53, -0.17, 0.16, 1.49, 0.15, 0.17, 1.53, 0.17, -0.17, -1.53, -0.17, 0.16, 1.49, 0.15, 0.17, 1.53, 0.17, -0.17, -1.53, -0.17, 0.16, 1.49, 0.16, 0.17, 1.53, 0.17, -0.17, -1.53, -0.17, 0.17, 1.49, 0.16], "structure": {"cell_A": [[0.0, 6.322, 0.0], [-17.881, 0.0, 0.0], [0.0, 0.0, 51.84]], "symbols": "Mg Mg Si Mg Mg Si Mg Mg Si Mg Mg Si Mg Mg Si Mg Mg Si Mg Mg Si Mg Mg Si Mg Mg Si Mg Mg Si Mg Mg Si Mg Mg Si Mg Mg Si Mg Mg Si Mg Mg Si Mg Mg Si Mg Mg Si Mg Mg Si Mg Mg Si Mg Mg Si Mg Mg Si Mg Mg Si Mg Mg Si Mg Mg Si Mg Mg Si Mg Mg Si Mg Mg Si Mg Mg Si Mg Mg Si Mg Mg Si Mg Mg Si Mg Mg Si Mg Mg Si Mg Mg Si Mg Mg Si Mg Mg Si Mg Mg Si Mg Mg Si Mg Mg Si Mg Mg Si Br Ni Br Br Ni Br Br Ni Br Br Ni Br Br Ni Br Br Ni Br Br Ni Br Br Ni Br Br Ni Br Br Ni Br Br Ni Br Br Ni Br Br Ni Br Br Ni Br Br Ni Br Br Ni Br Br Ni Br Br Ni Br Br Ni Br Br Ni Br Br Ni Br Br Ni Br Br Ni Br Br Ni Br Br Ni Br Br Ni Br Br Ni Br Br Ni Br Br Ni Br Br Ni Br", "substrate_atoms": 120, "positions_from_the_learned_potential_A": [[-13.41, 4.61, 6.73], [-13.41, 1.7, 6.73], [-11.18, 3.16, 6.61], [-11.17, 1.61, 8.85], [-11.17, 4.72, 8.85], [-13.41, 0.0, 8.83], [-13.41, 4.74, 11.1], [-13.41, 1.58, 11.1], [-11.18, 3.16, 11.1], [-11.18, 1.58, 13.34], [-11.18, 4.74, 13.34], [-13.41, 0.0, 13.34], [-13.41, 4.74, 15.57], [-13.41, 1.58, 15.57], [-11.18, 3.16, 15.57], [-11.18, 1.58, 17.81], [-11.18, 4.74, 17.81], [-13.41, 0.0, 17.81], [-13.41, 4.74, 20.04], [-13.41, 1.58, 20.04], [-11.18, 3.16, 20.04], [-11.18, 1.56, 22.28], [-11.18, 4.74, 22.29], [-13.41, 6.31, 22.23], [-13.42, 4.76, 24.5], [-13.41, 1.54, 24.51], [-11.18, 3.13, 24.56], [-11.18, 1.44, 26.71], [-11.18, 4.87, 26.59], [-13.42, 6.3, 26.7], [-8.94, 4.61, 6.73], [-8.94, 1.7, 6.73], [-6.71, 3.16, 6.61], [-6.7, 1.61, 8.85], [-6.7, 4.72, 8.85], [-8.94, 0.0, 8.83], [-8.94, 4.74, 11.1], [-8.94, 1.58, 11.1], [-6.71, 3.16, 11.1], [-6.71, 1.58, 13.34], [-6.71, 4.74, 13.34], [-8.94, 0.0, 13.34], [-8.94, 4.74, 15.57], [-8.94, 1.58, 15.57], [-6.71, 3.16, 15.57], [-6.71, 1.58, 17.81], [-6.71, 4.74, 17.81], [-8.94, 0.0, 17.81], [-8.94, 4.74, 20.04], [-8.94, 1.58, 20.04], [-6.71, 3.16, 20.04], [-6.71, 1.56, 22.28], [-6.7, 4.75, 22.28], [-8.94, 6.31, 22.23], [-8.94, 4.75, 24.5], [-8.95, 1.53, 24.51], [-6.71, 3.15, 24.55], [-6.73, 1.44, 26.65], [-6.69, 4.87, 26.64], [-8.94, 6.3, 26.69], [-4.47, 4.61, 6.73], [-4.47, 1.7, 6.73], [-2.24, 3.16, 6.61], [-2.23, 1.61, 8.85], [-2.23, 4.72, 8.85], [-4.47, 0.0, 8.83], [-4.47, 4.74, 11.1], [-4.47, 1.58, 11.1], [-2.24, 3.16, 11.1], [-2.24, 1.58, 13.34], [-2.24, 4.74, 13.34], [-4.47, 0.0, 13.34], [-4.47, 4.74, 15.57], [-4.47, 1.58, 15.57], [-2.24, 3.16, 15.57], [-2.24, 1.58, 17.81], [-2.24, 4.74, 17.81], [-4.47, 0.0, 17.81], [-4.47, 4.74, 20.04], [-4.47, 1.58, 20.04], [-2.24, 3.16, 20.04], [-2.24, 1.57, 22.28], [-2.24, 4.76, 22.28], [-4.47, 0.0, 22.23], [-4.47, 4.78, 24.51], [-4.48, 1.56, 24.5], [-2.24, 3.18, 24.55], [-2.24, 1.44, 26.59], [-2.24, 4.87, 26.71], [-4.48, 0.01, 26.7], [-0.0, 4.61, 6.73], [-0.0, 1.7, 6.73], [-15.65, 3.16, 6.61], [-15.64, 1.61, 8.85], [-15.64, 4.72, 8.85], [-17.88, 0.0, 8.83], [0.0, 4.74, 11.1], [0.0, 1.58, 11.1], [-15.65, 3.16, 11.1], [-15.65, 1.58, 13.34], [-15.65, 4.74, 13.34], [0.0, 0.0, 13.34], [0.0, 4.74, 15.57], [0.0, 1.58, 15.57], [-15.65, 3.16, 15.57], [-15.65, 1.58, 17.81], [-15.65, 4.74, 17.81], [0.0, 0.0, 17.81], [0.0, 4.74, 20.04], [0.0, 1.58, 20.04], [-15.65, 3.16, 20.04], [-15.64, 1.57, 22.28], [-15.65, 4.75, 22.28], [-0.0, 0.0, 22.23], [-0.01, 4.78, 24.51], [-17.88, 1.57, 24.5], [-15.65, 3.16, 24.55], [-15.64, 1.44, 26.64], [-15.66, 4.87, 26.65], [-0.0, 0.01, 26.69], [-12.91, 0.46, 45.23], [-14.7, 1.52, 43.8], [-12.91, 2.57, 42.36], [-14.7, 1.52, 39.1], [-12.91, 2.57, 37.67], [-12.91, 0.46, 36.24], [-12.91, 2.57, 32.98], [-12.91, 0.46, 31.54], [-14.7, 1.52, 30.11], [-16.48, 0.46, 45.23], [-0.39, 1.52, 43.8], [-16.48, 2.57, 42.36], [-0.39, 1.52, 39.1], [-16.48, 2.57, 37.67], [-16.48, 0.46, 36.24], [-16.48, 2.57, 32.98], [-16.48, 0.46, 31.54], [-0.39, 1.52, 30.11], [-14.7, 3.62, 45.23], [-16.48, 4.68, 43.8], [-14.7, 5.73, 42.36], [-16.48, 4.68, 39.1], [-14.7, 5.73, 37.67], [-14.7, 3.62, 36.24], [-14.7, 5.73, 32.98], [-14.7, 3.62, 31.54], [-16.48, 4.68, 30.11], [-2.18, 0.46, 45.23], [-3.97, 1.52, 43.8], [-2.18, 2.57, 42.36], [-3.97, 1.52, 39.1], [-2.18, 2.57, 37.67], [-2.18, 0.46, 36.24], [-2.18, 2.57, 32.98], [-2.18, 0.46, 31.54], [-3.97, 1.52, 30.11], [-0.39, 3.62, 45.23], [-2.18, 4.68, 43.8], [-0.39, 5.73, 42.36], [-2.18, 4.68, 39.1], [-0.39, 5.73, 37.67], [-0.39, 3.62, 36.24], [-0.39, 5.73, 32.98], [-0.39, 3.62, 31.54], [-2.18, 4.68, 30.11], [-5.76, 0.46, 45.23], [-7.54, 1.52, 43.8], [-5.76, 2.57, 42.36], [-7.54, 1.52, 39.1], [-5.76, 2.57, 37.67], [-5.76, 0.46, 36.24], [-5.76, 2.57, 32.98], [-5.76, 0.46, 31.54], [-7.54, 1.52, 30.11], [-3.97, 3.62, 45.23], [-5.76, 4.68, 43.8], [-3.97, 5.73, 42.36], [-5.76, 4.68, 39.1], [-3.97, 5.73, 37.67], [-3.97, 3.62, 36.24], [-3.97, 5.73, 32.98], [-3.97, 3.62, 31.54], [-5.76, 4.68, 30.11], [-9.33, 0.46, 45.23], [-11.12, 1.52, 43.8], [-9.33, 2.57, 42.36], [-11.12, 1.52, 39.1], [-9.33, 2.57, 37.67], [-9.33, 0.46, 36.24], [-9.33, 2.57, 32.98], [-9.33, 0.46, 31.54], [-11.12, 1.52, 30.11], [-7.54, 3.62, 45.23], [-9.33, 4.68, 43.8], [-7.54, 5.73, 42.36], [-9.33, 4.68, 39.1], [-7.54, 5.73, 37.67], [-7.54, 3.62, 36.24], [-7.54, 5.73, 32.98], [-7.54, 3.62, 31.54], [-9.33, 4.68, 30.11], [-11.12, 3.62, 45.23], [-12.91, 4.68, 43.8], [-11.12, 5.73, 42.36], [-12.91, 4.68, 39.1], [-11.12, 5.73, 37.67], [-11.12, 3.62, 36.24], [-11.12, 5.73, 32.98], [-11.12, 3.62, 31.54], [-12.91, 4.68, 30.11]], "relaxed_positions_A": [[-13.41, 4.61, 6.73], [-13.41, 1.7, 6.73], [-11.18, 3.16, 6.61], [-11.17, 1.61, 8.85], [-11.17, 4.72, 8.85], [-13.41, 0.0, 8.83], [-13.41, 4.74, 11.1], [-13.41, 1.58, 11.1], [-11.18, 3.16, 11.1], [-11.18, 1.58, 13.34], [-11.18, 4.74, 13.34], [-13.41, 0.0, 13.34], [-13.41, 4.74, 15.57], [-13.41, 1.58, 15.57], [-11.18, 3.16, 15.57], [-11.18, 1.58, 17.81], [-11.18, 4.74, 17.81], [-13.41, 0.0, 17.81], [-13.41, 4.74, 20.04], [-13.41, 1.58, 20.04], [-11.18, 3.16, 20.04], [-11.18, 1.57, 22.29], [-11.18, 4.74, 22.3], [-13.41, 6.32, 22.24], [-13.42, 4.75, 24.52], [-13.41, 1.54, 24.53], [-11.18, 3.13, 24.58], [-11.18, 1.45, 26.8], [-11.18, 4.87, 26.66], [-13.41, 6.3, 26.71], [-8.94, 4.61, 6.73], [-8.94, 1.7, 6.73], [-6.71, 3.16, 6.61], [-6.7, 1.61, 8.85], [-6.7, 4.72, 8.85], [-8.94, 0.0, 8.83], [-8.94, 4.74, 11.1], [-8.94, 1.58, 11.1], [-6.71, 3.16, 11.1], [-6.71, 1.58, 13.34], [-6.71, 4.74, 13.34], [-8.94, 0.0, 13.34], [-8.94, 4.74, 15.57], [-8.94, 1.58, 15.57], [-6.71, 3.16, 15.57], [-6.71, 1.58, 17.81], [-6.71, 4.74, 17.81], [-8.94, 0.0, 17.81], [-8.94, 4.74, 20.04], [-8.94, 1.58, 20.04], [-6.71, 3.16, 20.04], [-6.71, 1.57, 22.3], [-6.7, 4.75, 22.3], [-8.94, 6.32, 22.24], [-8.94, 4.75, 24.52], [-8.95, 1.54, 24.53], [-6.71, 3.16, 24.58], [-6.72, 1.45, 26.72], [-6.69, 4.86, 26.73], [-8.94, 6.3, 26.71], [-4.47, 4.61, 6.73], [-4.47, 1.7, 6.73], [-2.24, 3.16, 6.61], [-2.23, 1.61, 8.85], [-2.23, 4.72, 8.85], [-4.47, 0.0, 8.83], [-4.47, 4.74, 11.1], [-4.47, 1.58, 11.1], [-2.24, 3.16, 11.1], [-2.24, 1.58, 13.34], [-2.24, 4.74, 13.34], [-4.47, 0.0, 13.34], [-4.47, 4.74, 15.57], [-4.47, 1.58, 15.57], [-2.24, 3.16, 15.57], [-2.24, 1.58, 17.81], [-2.24, 4.74, 17.81], [-4.47, 0.0, 17.81], [-4.47, 4.74, 20.04], [-4.47, 1.58, 20.04], [-2.24, 3.16, 20.04], [-2.24, 1.58, 22.3], [-2.24, 4.75, 22.29], [-4.47, 0.0, 22.25], [-4.46, 4.77, 24.53], [-4.48, 1.57, 24.52], [-2.24, 3.18, 24.58], [-2.24, 1.44, 26.65], [-2.23, 4.86, 26.81], [-4.47, 0.01, 26.71], [-0.0, 4.61, 6.73], [-0.0, 1.7, 6.73], [-15.65, 3.16, 6.61], [-15.64, 1.61, 8.85], [-15.64, 4.72, 8.85], [-17.88, 0.0, 8.83], [0.0, 4.74, 11.1], [0.0, 1.58, 11.1], [-15.65, 3.16, 11.1], [-15.65, 1.58, 13.34], [-15.65, 4.74, 13.34], [0.0, 0.0, 13.34], [0.0, 4.74, 15.57], [0.0, 1.58, 15.57], [-15.65, 3.16, 15.57], [-15.65, 1.58, 17.81], [-15.65, 4.74, 17.81], [0.0, 0.0, 17.81], [0.0, 4.74, 20.04], [0.0, 1.58, 20.04], [-15.65, 3.16, 20.04], [-15.64, 1.57, 22.3], [-15.65, 4.75, 22.29], [-0.0, 0.0, 22.25], [-0.01, 4.78, 24.53], [-17.88, 1.57, 24.52], [-15.65, 3.16, 24.58], [-15.63, 1.45, 26.72], [-15.66, 4.86, 26.74], [-0.0, 0.01, 26.71], [-12.91, 0.49, 45.2], [-14.7, 1.54, 43.76], [-12.91, 2.6, 42.33], [-14.7, 1.54, 39.07], [-12.91, 2.6, 37.64], [-12.91, 0.49, 36.21], [-12.91, 2.55, 32.95], [-12.91, 0.46, 31.51], [-14.72, 1.54, 30.07], [-16.48, 0.49, 45.2], [-0.39, 1.54, 43.76], [-16.48, 2.6, 42.33], [-0.39, 1.54, 39.07], [-16.48, 2.6, 37.64], [-16.48, 0.49, 36.21], [-16.49, 2.57, 32.96], [-16.48, 0.47, 31.53], [-0.4, 1.54, 30.1], [-14.7, 3.65, 45.2], [-16.48, 4.7, 43.76], [-14.7, 5.76, 42.33], [-16.48, 4.7, 39.07], [-14.7, 5.76, 37.64], [-14.7, 3.65, 36.21], [-14.7, 5.73, 32.94], [-14.7, 3.62, 31.54], [-16.46, 4.67, 30.06], [-2.18, 0.49, 45.2], [-3.97, 1.54, 43.76], [-2.18, 2.6, 42.33], [-3.97, 1.54, 39.07], [-2.18, 2.6, 37.64], [-2.18, 0.49, 36.21], [-2.18, 2.58, 32.96], [-2.18, 0.48, 31.54], [-3.96, 1.54, 30.1], [-0.39, 3.65, 45.2], [-2.18, 4.7, 43.76], [-0.39, 5.76, 42.33], [-2.18, 4.7, 39.07], [-0.39, 5.76, 37.64], [-0.39, 3.65, 36.21], [-0.39, 5.72, 32.93], [-0.39, 3.62, 31.53], [-2.18, 4.67, 30.03], [-5.76, 0.49, 45.2], [-7.54, 1.54, 43.76], [-5.76, 2.6, 42.33], [-7.54, 1.54, 39.07], [-5.76, 2.6, 37.64], [-5.76, 0.49, 36.21], [-5.75, 2.56, 32.96], [-5.76, 0.47, 31.53], [-7.52, 1.54, 30.06], [-3.97, 3.65, 45.2], [-5.76, 4.7, 43.76], [-3.97, 5.76, 42.33], [-5.76, 4.7, 39.07], [-3.97, 5.76, 37.64], [-3.97, 3.65, 36.21], [-3.97, 5.72, 32.93], [-3.97, 3.61, 31.53], [-5.78, 4.67, 30.07], [-9.33, 0.49, 45.2], [-11.12, 1.54, 43.76], [-9.33, 2.6, 42.33], [-11.12, 1.54, 39.07], [-9.33, 2.6, 37.64], [-9.33, 0.49, 36.21], [-9.33, 2.55, 32.95], [-9.33, 0.46, 31.52], [-11.12, 1.53, 30.04], [-7.54, 3.65, 45.2], [-9.33, 4.7, 43.76], [-7.54, 5.76, 42.33], [-9.33, 4.7, 39.07], [-7.54, 5.76, 37.64], [-7.54, 3.65, 36.21], [-7.54, 5.73, 32.94], [-7.54, 3.62, 31.55], [-9.34, 4.67, 30.1], [-11.12, 3.65, 45.2], [-12.91, 4.7, 43.76], [-11.12, 5.76, 42.33], [-12.91, 4.7, 39.07], [-11.12, 5.76, 37.64], [-11.12, 3.65, 36.21], [-11.12, 5.74, 32.95], [-11.12, 3.63, 31.55], [-12.9, 4.67, 30.1]], "largest_force_eV_per_A": 0.065}, "run_times": ["structure search with the learned potential PET-MAD and D3 (210 atoms): 203 s on 16 vCPUs (AMD EPYC).", "r²SCAN+rVV10 potentials and edges of a bulk crystal in our DFT code, 2 runs (3 to 6 atoms): 5 to 11 s each on 16 vCPUs (AMD EPYC, Intel Xeon).", "HSE06 band edges of a bulk crystal in our DFT code, 2 runs (3 to 6 atoms): 7 to 20 s each on 16 vCPUs (AMD EPYC, Intel Xeon).", "r²SCAN+rVV10 relaxation of a slab in our DFT code (210 atoms): 1,782 s on 60 vCPUs (Intel Xeon).", "r²SCAN+rVV10 single point of a slab in our DFT code (210 atoms): 332 s on 60 vCPUs (Intel Xeon).", "r²SCAN+rVV10 relaxation of a slab in our DFT code, 2 runs (90 to 120 atoms): 52 to 122 s each on 16 vCPUs (Intel Xeon).", "r²SCAN+rVV10 single point of a slab in our DFT code, 2 runs (90 to 120 atoms): 25 to 107 s each on 16 vCPUs (Intel Xeon)."]}